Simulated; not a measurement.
{"reaction": "SnClI + HI → SnI2 + HCl", "what": "Protolysis in the gas: the I of HI takes the place of Cl on Sn, and that leaves with its H.", "about": "One reaction of two uncharged molecules in the gas. The first is a precursor for atomic layer or chemical vapour deposition, a fragment of one or the product of its earlier exchanges, and the other a co-reactant, etchant, by-product or radical that it may meet. Such reactions run where doses overlap, and are only analogues of those on a surface. The reaction was listed by rule, so the same pair may react faster in another way, and its molecules may never have been made. Each is taken as a monomer, though some, such as BH3 and many of Al's, dimerise. Formulas show which atoms are joined, and no multiple bonds.", "method": {"program": "PySCF 2.15.1, in Gaussian basis sets with density fitting. Elements beyond Kr have scalar-relativistic core potentials, and lighter ones no relativity.", "search": "The learned potential OrbMol-v2 searched each molecule's shapes, conformers and spins. It sought the path from random guesses with the bonds half made, and by drawing the free molecules together, and followed each saddle down on both sides. Isomers of one complex are taken to interconvert freely.", "structures": "The lowest few forms of each molecule and the lowest path's saddles were relaxed in ωB97X-D3(BJ), in def2-TZVP with def2-SVP on C and H. So were that path's intermediates, and the reactants' complex and the deepest one where the potential binds them by over 34 kJ/mol, in one whole spin. That functional also gave the harmonic vibrations (by finite differences), the dipoles, the Mayer bond orders and the Hirshfeld charges, whose free atoms are spherical, spin-restricted Hartree–Fock ones.", "energies": "Single points on those structures in def2-TZVPD, with no counterpoise correction. ωB97M-V is the main method, and each molecule has the spin that is lowest in it. Open shells are unrestricted, and so is a singlet saddle, pair's complex or molecule with a partly filled d shell, where ωB97X-D3(BJ) finds that lower. Those states were tested for stability only in that functional, from which the others start. The d⁰ molecules of Cr, Ru and Os were tested too, unless a doubt says otherwise, but are taken as open shells only where all four functionals prefer that by 8 kJ/mol or more, since exact exchange favours it. Other singlet molecules are restricted and untested. r²SCAN has no exact exchange, and usually puts barriers too low. Spin–orbit coupling is left out, but for the levels of free O, OH and halogen atoms, which are from separate first-order PBE0 runs in our DFT code.", "CCSD(T)": "On restricted Hartree–Fock orbitals with a frozen core, in def2-TZVPP, plus MP2's change on going to def2-QZVPP. It isn't extrapolated to a complete basis. Transition metals' outer s and p shells, and the d shells of Ga to Br and In to I, are correlated in these valence bases with no counterpoise correction, which overbinds their saddles and complexes (by up to 26 kJ/mol, or 39%, in a few tests in MP2).", "thermal_terms": "Ideal gases at 1 bar, of rigid rotors with unscaled harmonic vibrations, each in one conformer. The entropy of modes under about 100 cm⁻¹ is damped by Grimme's formula. All the methods share these terms.", "rates": "Transition-state theory from the free reactants over each saddle, with Eckart's tunnelling. That is in series with their meeting, as hard spheres 5 Å across, and with the products' parting, by detailed balance with such a meeting (or for a single product, with its falling apart at kT/h). They're forward rates, in the limit of high pressure, with any complex in a steady state. An error of 10 kJ/mol changes one eightfold at 300 °C. The shared entropies' error can be tenfold too, and isn't in the spread."}, "known_errors": ["Against measurements on small molecules, ωB97M-V missed three of our five marks. Its reaction enthalpies are off by 7 kJ/mol on average (8%) in 27 cases with no transition metal, which passed, and by 20 (24%) in 14 with one, which missed. Its 16 rates of abstraction are off threefold on average, which passed. Its 12 other rates are off twentyfold, and their changes between like cases by 106%, which missed. The worst are its only two of transition metals: Ti(NMe2)4 with NH3 is ten million times too slow, for no known reason, and Fe(CO)4 with H2, which changes spin, 20,000 times too fast. Its 20 activation energies are off by 7 kJ/mol (42%), which missed. In that order CCSD(T), which lacks that Ti case, is off by 6%, 16%, elevenfold, eightfold and 21%. Four more cases have no calculated rate. Nearly all the rates are of silanes and germanes, and none is of Mo, W, Ru, Rh or Ir, nor of an exchange between centres, a silylation, an addition to an oxo or a transfer of O.", "In 47 random cases with a rate, most of them small, a separate search from other random starts gave one over ten times higher in 1 (2%), by 300,000 times, and over ten times lower in 2.", "DFT refines only the potential's lowest saddle for a stage, unless that fails. "], "molecules": {"SnClI": {"spin": "singlet", "reacting_bonds": ["Sn–Cl 2.35 Å, order 1.01"], "charges_e": ["Sn +0.42"], "dipole_D": 2.89, "symmetry_number": 1}, "HI": {"spin": "singlet", "reacting_bonds": ["H–I 1.61 Å, order 0.99"], "dipole_D": 0.51, "symmetry_number": 1}, "SnI2": {"spin": "singlet", "reacting_bonds": ["Sn–I 2.67 Å, order 1.12"], "charges_e": ["Sn +0.35"], "dipole_D": 2.44, "symmetry_number": 2}, "HCl": {"spin": "singlet", "reacting_bonds": ["H–Cl 1.28 Å, order 0.99"], "dipole_D": 1.26, "symmetry_number": 1}}, "reaction_enthalpy_at_298_K_kJ_mol": {"ωB97M-V": -12.2, "PW6B95-D3(BJ)": -18.0, "PBE0-D3(BJ)": -19.4, "r²SCAN-D4": -14.9, "CCSD(T)": -18.2, "range": "7.2 kJ/mol, 44% of their mean size", "signs": "agree"}, "of_which_zero_point_kJ_mol": 2.5, "reaction_entropy_at_298_K_J_mol_K": -9.3, "ωB97M-V_reaction_free_energy_at_1_bar_kJ_mol": {"100 °C": -8.6, "200 °C": -7.5, "300 °C": -6.4, "400 °C": -5.2}, "paths": [{"whole_spin": "singlet", "tries": 192, "path": "The lowest found. A lower one may exist.", "stages": [{"saddle_between": "the reactants' complex and the products' complex, by descents in DFT", "imaginary_mode_cm-1": "391i", "enthalpy_over_the_free_reactants_at_298_K_kJ_mol": {"ωB97M-V": -5.3, "PW6B95-D3(BJ)": -16.2, "PBE0-D3(BJ)": -27.4, "r²SCAN-D4": -28.5, "CCSD(T)": -12.1, "range": "23.2 kJ/mol, 130% of their mean size", "signs": "agree"}, "of_which_zero_point_kJ_mol": -1.7, "entropy_at_298_K_J_mol_K": -147.5, "parting": ["Sn–Cl 2.54 Å, order 0.65", "H–I 1.77 Å, order 0.63"], "forming": ["Sn–I 2.97 Å, order 0.56", "H–Cl 1.73 Å, order 0.29"], "charge_on_the_first_reactants_atoms_e": -0.06, "structure_Å": "Sn 0.00 0.00 0.00; Cl 1.49 -1.66 -1.22; I 1.24 -0.25 2.36; I -1.45 -2.58 0.21; H 0.11 -2.51 -0.62"}]}], "rates": {"°C": [100, 200, 300, 400], "log10_rate_constant_cm3_per_molecule_and_s": {"ωB97M-V": [-13.4, -13.4, -13.4, -13.4], "PW6B95-D3(BJ)": [-11.9, -12.2, -12.4, -12.5], "PBE0-D3(BJ)": [-10.4, -11.0, -11.4, -11.6], "r²SCAN-D4": [-10.3, -10.9, -11.3, -11.6], "CCSD(T)": [-12.5, -12.7, -12.8, -12.8], "range": [3.1, 2.5, 2.1, 1.8]}, "ωB97M-V_log10_chance_per_collision": [-3.8, -3.9, -3.9, -3.9], "ωB97M-V_limited_at_300_°C_by": "a saddle", "ωB97M-V_tunnelling_factor_at_the_highest_saddle": [1.0, 1.0, 1.0, 1.0]}, "doubts": ["Some of these results are doubtful; see the notes after them."], "notes_on_the_results": {"doubts": ["Its highest saddle lies below the free reactants in electronic energy, where transition-state theory overstates the rate. No barrier was sought on the way into the complex before it."]}, "run_times": ["search over shapes, conformers and spins, with the learned potential OrbMol-v2, 4 runs (2 to 3 atoms): 7 to 14 s each on 4 vCPUs (AMD EPYC, Intel Xeon).", "ωB97X-D3(BJ) relaxations and vibrations, and single points in four functionals, in PySCF, 4 runs (2 to 3 atoms): 8 to 197 s each on 4 vCPUs (AMD EPYC).", "search for a reaction's path, with the learned potential OrbMol-v2, 2 runs (5 atoms): 128 to 204 s each on 16 vCPUs (AMD EPYC).", "ωB97X-D3(BJ) saddle search and vibrations, and single points in four functionals, in PySCF (5 atoms): 638 s on 8 vCPUs (AMD EPYC).", "CCSD(T) in a triple-zeta basis, and MP2 in that and a quadruple-zeta one, in PySCF, 2 runs (3 to 5 atoms): 104 to 465 s each on 8 vCPUs (AMD EPYC).", "CCSD(T) in a triple-zeta basis, and MP2 in that and a quadruple-zeta one, in PySCF, 3 runs (2 to 3 atoms): 4 to 247 s each on 4 vCPUs (AMD EPYC)."]}